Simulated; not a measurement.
{"series": "Diffusion of Ga along interfaces of Cu (fcc)", "what_changes": "the liner or cap", "about": "These values are gathered from the members' own records, and the series may have further members that aren't given here. A pair of members is compared in the methods that have both. The methods disagree on it if two put it in opposite orders, each by more than any stated margin, and it's otherwise too close to tell if one is within that margin. Signs are counted likewise. A percentage is null where the mean size is within the margin. Agreement between methods doesn't show that they're right.", "quantities": [{"quantity": "activation energy in the easiest direction, in eV", "methods_and_checks": ["r²SCAN forms and saddles in the DFT code, from a learned potential's search, with the other methods as single points on those structures, scaled to their own lattices. They're at 0 K, with one defect in a small periodic cell. Each activation energy counts from the lowest state in its own cell, so an interface that binds the mover can have a higher one than the crystal and still carry more. H, B, C, N and O were made to travel only as interstitials. Guests weren't tried inside the liner or cap. This sort missed its lab check, of activation energies along wires' interfaces. Differences between liners or caps were off by 0.39 eV, or 128% of their measured size. Real liners and caps are often amorphous, and ours are crystals."], "members": [{"member": "coincidence interface of Cu(111) with N-terminated TiN(111)", "r²SCAN": 0.86, "PBEsol": 1.12, "RPBE": 0.56}, {"member": "coincidence interface of Cu(111) with N-terminated WC-type TaN(0001)", "r²SCAN": 0.97, "PBEsol": 1.07, "RPBE": 0.68}, {"member": "coincidence interface of Cu(111) with Ru(0001)", "note": "This cell has three times the area of our usual one for this interface, in which a defect can join its own image, so other movers' values in that one aren't strictly comparable.", "r²SCAN": 1.5, "PBEsol": 1.59, "RPBE": 1.35}, {"member": "coincidence interface of Cu(111) with Si-terminated 3C-SiC(111)", "r²SCAN": 1.65, "PBEsol": 1.73, "RPBE": 1.43}, {"member": "coincidence interface of Cu(111) with Ta-terminated WC-type TaN(0001)", "note": "For Ga in place of Cu, with one Cu vacancy, at the interface: in this narrow cell it can travel through its periodic image, by a closed row of displaced atoms or by leaving a part of itself behind, which is no lone defect's route. Such forms, and the hops whose proposed paths do so, were set aside. ", "r²SCAN": 1.12, "PBEsol": 1.21, "RPBE": 0.91}, {"member": "coincidence interface of Cu(111) with Ti-terminated TiN(111)", "note": "For Ga as an interstitial, or on a site beside an interstitial Cu atom, at the interface: in this narrow cell its displaced atoms can form a row that closes on its own image, which is no lone defect. Such forms were set aside, with the hops whose proposed paths pass them, though one such form lies 2.17 eV lower in r²SCAN, at the relaxations' settings. ", "r²SCAN": 1.55, "PBEsol": 1.66, "RPBE": 1.37}, {"member": "coincidence interface of Cu(111) with bcc Ta(110)", "note": "For Ga in place of Cu, with one Cu vacancy, at the interface: in this narrow cell it can travel through its periodic image, by a closed row of displaced atoms or by leaving a part of itself behind, which is no lone defect's route. Such forms, and the hops whose proposed paths do so, were set aside. For Ga in place of Cu, with one Cu vacancy, at the interface: at its highest point in either direction the two sides have sheared by 0.6 Å, which one defect couldn't do to a wide interface, so that barrier may depend on the cell's width.", "r²SCAN": 1.54, "PBEsol": 1.56, "RPBE": 1.35}, {"member": "coincidence interface of Cu(111) with β-Si3N4(0001)", "r²SCAN": 1.66, "PBEsol": 1.82, "RPBE": 1.49}], "agreement": {"margin": 0.05, "all methods": {"on_each_member's_sign": {"agree": 8, "disagree": 0}, "on_each_pair's_order": {"agree": 23, "disagree": 0, "too_close_to_tell": 5}}, "PBEsol against r²SCAN": {"on_each_member's_sign": {"agree": 8, "disagree": 0}, "on_each_pair's_order": {"agree": 23, "disagree": 0, "too_close_to_tell": 5}, "mean_difference": 0.114, "mean_absolute_difference_as_percent_of_the_mean_size": 8.4, "mean_absolute_difference_in_changes_between_members_as_percent_of_their_mean_size": 20.8}, "RPBE against r²SCAN": {"on_each_member's_sign": {"agree": 8, "disagree": 0}, "on_each_pair's_order": {"agree": 24, "disagree": 0, "too_close_to_tell": 4}, "mean_difference": -0.214, "mean_absolute_difference_as_percent_of_the_mean_size": 15.8, "mean_absolute_difference_in_changes_between_members_as_percent_of_their_mean_size": 17.3}}}, {"quantity": "segregation energy of the lowest state, in eV (negative where it's bound)", "methods_and_checks": ["r²SCAN forms and saddles in the DFT code, from a learned potential's search, with the other methods as single points on those structures, scaled to their own lattices. They're at 0 K, with one defect in a small periodic cell. Each activation energy counts from the lowest state in its own cell, so an interface that binds the mover can have a higher one than the crystal and still carry more. H, B, C, N and O were made to travel only as interstitials. Guests weren't tried inside the liner or cap. This sort missed its lab check, of activation energies along wires' interfaces. Differences between liners or caps were off by 0.39 eV, or 128% of their measured size. Real liners and caps are often amorphous, and ours are crystals."], "members": [{"member": "coincidence interface of Cu(111) with N-terminated TiN(111)", "r²SCAN": 0.02, "PBEsol": 0.0, "RPBE": 0.0}, {"member": "coincidence interface of Cu(111) with N-terminated WC-type TaN(0001)", "r²SCAN": -0.04, "PBEsol": -0.05, "RPBE": -0.06}, {"member": "coincidence interface of Cu(111) with Ru(0001)", "note": "This cell has three times the area of our usual one for this interface, in which a defect can join its own image, so other movers' values in that one aren't strictly comparable.", "r²SCAN": -0.31, "PBEsol": -0.29, "RPBE": -0.31}, {"member": "coincidence interface of Cu(111) with Si-terminated 3C-SiC(111)", "r²SCAN": -0.06, "PBEsol": 0.01, "RPBE": -0.07}, {"member": "coincidence interface of Cu(111) with Ta-terminated WC-type TaN(0001)", "note": "For Ga in place of Cu, with one Cu vacancy, at the interface: in this narrow cell it can travel through its periodic image, by a closed row of displaced atoms or by leaving a part of itself behind, which is no lone defect's route. Such forms, and the hops whose proposed paths do so, were set aside. ", "r²SCAN": -0.24, "PBEsol": -0.19, "RPBE": -0.23}, {"member": "coincidence interface of Cu(111) with Ti-terminated TiN(111)", "note": "For Ga as an interstitial, or on a site beside an interstitial Cu atom, at the interface: in this narrow cell its displaced atoms can form a row that closes on its own image, which is no lone defect. Such forms were set aside, with the hops whose proposed paths pass them, though one such form lies 2.17 eV lower in r²SCAN, at the relaxations' settings. ", "r²SCAN": -0.31, "PBEsol": -0.29, "RPBE": -0.28}, {"member": "coincidence interface of Cu(111) with bcc Ta(110)", "note": "For Ga in place of Cu, with one Cu vacancy, at the interface: in this narrow cell it can travel through its periodic image, by a closed row of displaced atoms or by leaving a part of itself behind, which is no lone defect's route. Such forms, and the hops whose proposed paths do so, were set aside. For Ga in place of Cu, with one Cu vacancy, at the interface: at its highest point in either direction the two sides have sheared by 0.6 Å, which one defect couldn't do to a wide interface, so that barrier may depend on the cell's width.", "r²SCAN": -0.19, "PBEsol": -0.13, "RPBE": -0.18}, {"member": "coincidence interface of Cu(111) with β-Si3N4(0001)", "r²SCAN": -0.15, "PBEsol": -0.17, "RPBE": -0.15}], "agreement": {"margin": 0.05, "all methods": {"on_each_member's_sign": {"agree": 5, "disagree": 0, "too_close_to_tell": 3}, "on_each_pair's_order": {"agree": 20, "disagree": 0, "too_close_to_tell": 8}}, "PBEsol against r²SCAN": {"on_each_member's_sign": {"agree": 5, "disagree": 0, "too_close_to_tell": 3}, "on_each_pair's_order": {"agree": 21, "disagree": 0, "too_close_to_tell": 7}, "mean_difference": 0.0212, "mean_absolute_difference_as_percent_of_the_mean_size": 20.5, "mean_absolute_difference_in_changes_between_members_as_percent_of_their_mean_size": 28.5}, "RPBE against r²SCAN": {"on_each_member's_sign": {"agree": 6, "disagree": 0, "too_close_to_tell": 2}, "on_each_pair's_order": {"agree": 23, "disagree": 0, "too_close_to_tell": 5}, "mean_difference": 0.0, "mean_absolute_difference_as_percent_of_the_mean_size": 7.6, "mean_absolute_difference_in_changes_between_members_as_percent_of_their_mean_size": 13.2}}}, {"quantity": "activation energy in the easiest direction less the perfect crystal's, in eV", "methods_and_checks": ["r²SCAN forms and saddles in the DFT code, from a learned potential's search, with the other methods as single points on those structures, scaled to their own lattices. They're at 0 K, with one defect in a small periodic cell. Each activation energy counts from the lowest state in its own cell, so an interface that binds the mover can have a higher one than the crystal and still carry more. H, B, C, N and O were made to travel only as interstitials. Guests weren't tried inside the liner or cap. This sort missed its lab check, of activation energies along wires' interfaces. Differences between liners or caps were off by 0.39 eV, or 128% of their measured size. Real liners and caps are often amorphous, and ours are crystals."], "members": [{"member": "coincidence interface of Cu(111) with N-terminated TiN(111)", "r²SCAN": -1.01, "PBEsol": -0.85, "RPBE": -1.06}, {"member": "coincidence interface of Cu(111) with N-terminated WC-type TaN(0001)", "r²SCAN": -0.9, "PBEsol": -0.9, "RPBE": -0.93}, {"member": "coincidence interface of Cu(111) with Ru(0001)", "note": "This cell has three times the area of our usual one for this interface, in which a defect can join its own image, so other movers' values in that one aren't strictly comparable.", "r²SCAN": -0.38, "PBEsol": -0.38, "RPBE": -0.26}, {"member": "coincidence interface of Cu(111) with Si-terminated 3C-SiC(111)", "r²SCAN": -0.22, "PBEsol": -0.24, "RPBE": -0.18}, {"member": "coincidence interface of Cu(111) with Ta-terminated WC-type TaN(0001)", "note": "For Ga in place of Cu, with one Cu vacancy, at the interface: in this narrow cell it can travel through its periodic image, by a closed row of displaced atoms or by leaving a part of itself behind, which is no lone defect's route. Such forms, and the hops whose proposed paths do so, were set aside. ", "r²SCAN": -0.75, "PBEsol": -0.76, "RPBE": -0.7}, {"member": "coincidence interface of Cu(111) with Ti-terminated TiN(111)", "note": "For Ga as an interstitial, or on a site beside an interstitial Cu atom, at the interface: in this narrow cell its displaced atoms can form a row that closes on its own image, which is no lone defect. Such forms were set aside, with the hops whose proposed paths pass them, though one such form lies 2.17 eV lower in r²SCAN, at the relaxations' settings. ", "r²SCAN": -0.32, "PBEsol": -0.31, "RPBE": -0.24}, {"member": "coincidence interface of Cu(111) with bcc Ta(110)", "note": "For Ga in place of Cu, with one Cu vacancy, at the interface: in this narrow cell it can travel through its periodic image, by a closed row of displaced atoms or by leaving a part of itself behind, which is no lone defect's route. Such forms, and the hops whose proposed paths do so, were set aside. For Ga in place of Cu, with one Cu vacancy, at the interface: at its highest point in either direction the two sides have sheared by 0.6 Å, which one defect couldn't do to a wide interface, so that barrier may depend on the cell's width.", "r²SCAN": -0.33, "PBEsol": -0.41, "RPBE": -0.26}, {"member": "coincidence interface of Cu(111) with β-Si3N4(0001)", "r²SCAN": -0.21, "PBEsol": -0.15, "RPBE": -0.13}], "agreement": {"margin": 0.05, "all methods": {"on_each_member's_sign": {"agree": 8, "disagree": 0}, "on_each_pair's_order": {"agree": 23, "disagree": 0, "too_close_to_tell": 5}}, "PBEsol against r²SCAN": {"on_each_member's_sign": {"agree": 8, "disagree": 0}, "on_each_pair's_order": {"agree": 24, "disagree": 0, "too_close_to_tell": 4}, "mean_difference": 0.015, "mean_absolute_difference_as_percent_of_the_mean_size": 8.3, "mean_absolute_difference_in_changes_between_members_as_percent_of_their_mean_size": 20.7}, "RPBE against r²SCAN": {"on_each_member's_sign": {"agree": 8, "disagree": 0}, "on_each_pair's_order": {"agree": 24, "disagree": 0, "too_close_to_tell": 4}, "mean_difference": 0.045, "mean_absolute_difference_as_percent_of_the_mean_size": 12.6, "mean_absolute_difference_in_changes_between_members_as_percent_of_their_mean_size": 18.2}}}, {"quantity": "activation energy of that mover's dilute flux in the easiest direction less the perfect crystal's, in eV (with the segregation energy counted)", "methods_and_checks": ["r²SCAN forms and saddles in the DFT code, from a learned potential's search, with the other methods as single points on those structures, scaled to their own lattices. They're at 0 K, with one defect in a small periodic cell. Each activation energy counts from the lowest state in its own cell, so an interface that binds the mover can have a higher one than the crystal and still carry more. H, B, C, N and O were made to travel only as interstitials. Guests weren't tried inside the liner or cap. This sort missed its lab check, of activation energies along wires' interfaces. Differences between liners or caps were off by 0.39 eV, or 128% of their measured size. Real liners and caps are often amorphous, and ours are crystals."], "members": [{"member": "coincidence interface of Cu(111) with N-terminated TiN(111)", "r²SCAN": -0.99, "PBEsol": -0.85, "RPBE": -1.06}, {"member": "coincidence interface of Cu(111) with N-terminated WC-type TaN(0001)", "r²SCAN": -0.95, "PBEsol": -0.95, "RPBE": -1.0}, {"member": "coincidence interface of Cu(111) with Ru(0001)", "note": "This cell has three times the area of our usual one for this interface, in which a defect can join its own image, so other movers' values in that one aren't strictly comparable.", "r²SCAN": -0.68, "PBEsol": -0.67, "RPBE": -0.58}, {"member": "coincidence interface of Cu(111) with Si-terminated 3C-SiC(111)", "r²SCAN": -0.28, "PBEsol": -0.23, "RPBE": -0.25}, {"member": "coincidence interface of Cu(111) with Ta-terminated WC-type TaN(0001)", "note": "For Ga in place of Cu, with one Cu vacancy, at the interface: in this narrow cell it can travel through its periodic image, by a closed row of displaced atoms or by leaving a part of itself behind, which is no lone defect's route. Such forms, and the hops whose proposed paths do so, were set aside. ", "r²SCAN": -1.0, "PBEsol": -0.95, "RPBE": -0.93}, {"member": "coincidence interface of Cu(111) with Ti-terminated TiN(111)", "note": "For Ga as an interstitial, or on a site beside an interstitial Cu atom, at the interface: in this narrow cell its displaced atoms can form a row that closes on its own image, which is no lone defect. Such forms were set aside, with the hops whose proposed paths pass them, though one such form lies 2.17 eV lower in r²SCAN, at the relaxations' settings. ", "r²SCAN": -0.63, "PBEsol": -0.6, "RPBE": -0.53}, {"member": "coincidence interface of Cu(111) with bcc Ta(110)", "note": "For Ga in place of Cu, with one Cu vacancy, at the interface: in this narrow cell it can travel through its periodic image, by a closed row of displaced atoms or by leaving a part of itself behind, which is no lone defect's route. Such forms, and the hops whose proposed paths do so, were set aside. For Ga in place of Cu, with one Cu vacancy, at the interface: at its highest point in either direction the two sides have sheared by 0.6 Å, which one defect couldn't do to a wide interface, so that barrier may depend on the cell's width.", "r²SCAN": -0.52, "PBEsol": -0.55, "RPBE": -0.44}, {"member": "coincidence interface of Cu(111) with β-Si3N4(0001)", "r²SCAN": -0.36, "PBEsol": -0.33, "RPBE": -0.28}], "agreement": {"margin": 0.05, "all methods": {"on_each_member's_sign": {"agree": 8, "disagree": 0}, "on_each_pair's_order": {"agree": 22, "disagree": 2, "too_close_to_tell": 4}}, "PBEsol against r²SCAN": {"on_each_member's_sign": {"agree": 8, "disagree": 0}, "on_each_pair's_order": {"agree": 23, "disagree": 0, "too_close_to_tell": 5}, "mean_difference": 0.035, "mean_absolute_difference_as_percent_of_the_mean_size": 6.3, "mean_absolute_difference_in_changes_between_members_as_percent_of_their_mean_size": 16.4}, "RPBE against r²SCAN": {"on_each_member's_sign": {"agree": 8, "disagree": 0}, "on_each_pair's_order": {"agree": 23, "disagree": 0, "too_close_to_tell": 5}, "mean_difference": 0.0425, "mean_absolute_difference_as_percent_of_the_mean_size": 10.7, "mean_absolute_difference_in_changes_between_members_as_percent_of_their_mean_size": 22.0}}}]}